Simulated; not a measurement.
{"material": "R-3c IrF₃(10-14) on P3₁21 GeO₂(10-11)", "family": "junctions of semiconductors and insulators", "design": {"substrate": "GeO2 P3_121", "film": "IrF3", "fit": 1}, "method": "One abrupt interface between two stoichiometric slabs in vacuum, at 0 K, with the film strained to the substrate. Indices are on the axes of each space group's standard setting. Each crystal was relaxed beforehand in r²SCAN+rVV10 in VASP. The learned potential PET-MAD ranked its faces and endings, and with D3 chose the arrangement, and but for magnetic metals and some other magnets set the film's thinning and inner displacements and each slab's far face, which DFT holds as they are. r²SCAN+rVV10 in our DFT code (PAW, 480 eV, dipole correction) relaxed up to 6 Å on each side of the interface, and the same atoms of each slab alone, for up to three pairs of endings. The values are those of the pair with the highest work of separation less the cost of its two cuts, which is the potential's less what the bare slabs gain in DFT. That pair's bare substrate is then looked up in a table, made once beforehand, of the slabs that this library's calculations relaxed for the same cut of that face. The lowest in the same cell and on the same k-mesh is taken, unless one on another mesh, or in a smaller cell that tiles this one, is clearly lower. Any with more paired anions is passed over. The table's slab is run as it stands, in this cell and on this k-mesh, and here it's 0.21 J/m² lower than the search's own. So the work of separation, the substrate's bare levels and the dipole are that slab's. The bare film is the search's own, and may not be its lowest. The field that carries the joined cell's band edges to the interface is still fitted with the search's own slab. Band edges are those of the unstrained bulk crystals in HSE06, plus any spin–orbit shift, lined up by the atoms' potentials in each slab's middle, and followed to the interface along any field there. The spin–orbit shifts of GeO₂ and IrF₃ are from r²SCAN in VASP.", "check_against_measurements": {"summary": "The valence offsets were compared with published measurements on 103 pairs, whatever face was measured, and the conduction offsets on 40, many of them derived from measured gaps. They were 0.91 and 0.93 eV off (root mean square). Half of the valence offsets were within 0.38 eV, but 19 missed by over 1 eV, and the worst by 3.9 eV. Sorted afterwards, those with a face that is said to be made neutral by a partly filled plane, or with a warning of a field, did no better than predicting no change, and those with a gap of over 6 eV were about 1.2 eV off. The work and the dipole are unchecked. About a fifth of the library was added after this comparison: most of its magnets, ordered alloys and semimetals, every crystal of over 24 atoms, and those with Pr, Nd or a noble gas.", "properties": {"valence offset": {"bar": "missed, with a mean error in a change of 0.92 eV, against a bar of 0.35 and 1.76 for predicting no change", "least_change_taken_as_resolved": "0.95 eV"}, "conduction offset": {"bar": "missed, with a mean error in a change of 0.70 eV, against a bar of 0.35 and 1.42 for predicting no change", "least_change_taken_as_resolved": "0.95 eV"}}}, "known_limit": "Our DFT code often warns that a k-mesh, which is shifted off Γ, lacks the crystal's symmetry. For 107 bulk crystals with that warning, the HSE06 gaps were within 0.1 eV of VASP's. Its effect on the slabs is untested.", "warnings": ["Nothing tests how far the two crystals would react in time, or whether this interface could be grown. Other faces, endings or oxygen contents can give very different values."], "caution": "Some of these results are doubtful; see the notes after them.", "substrate": {"formula": "GeO2", "space_group": "P3_121", "lattice_lengths_A": [4.927, 4.927, 5.651], "face": "(10-11)", "cells_in_the_ending": 1, "outer_planes_before_relaxing": "O, GeO at 0.9 Å, GeO₂ at 1.3 Å, GeO at 1.8 Å", "on_the_relaxed_bare_face": "each element's outermost atom lies at a depth of 0.0 Å for O and 1.1 Å for Ge", "hse06_gap_eV": 5.43, "r2scan_rvv10_gap_without_spin_orbit_coupling_eV": 4.14, "spin_orbit_coupling_included": true, "bare_ionisation_energy_eV": 9.5, "bare_electron_affinity_eV": 4.06}, "film": {"formula": "IrF3", "space_group": "R-3c", "lattice_lengths_A": [4.888, 4.888, 13.604], "face": "(10-14)", "cells_in_the_ending": 1, "outer_planes_before_relaxing": "F₂, Ir₂F₂ at 0.9 Å, F₂ at 1.7 Å, F₂ at 2.7 Å", "on_the_relaxed_bare_face": "each element's outermost atom lies at a depth of 0.0 Å for F and 1.2 Å for Ir", "note": "The lattice lengths are the unstrained crystal's, and the bare levels the strained film's.", "hse06_gap_eV": 3.23, "r2scan_rvv10_gap_without_spin_orbit_coupling_eV": 1.74, "spin_orbit_coupling_included": true, "bare_ionisation_energy_eV": 8.03, "bare_electron_affinity_eV": 4.8}, "fit": "2 cells of IrF₃(10-14) on 2 of GeO₂(10-11), with [1-210] along [1-210], in 69.8 Å² and 220 atoms; the film is strained by +0.8% and −2.2% in the plane and +0.0% along its normal", "values": {"valence_offset_eV": 1.21, "conduction_offset_eV": -0.99, "work_of_separation_J_per_m2": 1.69, "shortest_distance_across_A": 1.88, "interface_dipole_eV": -0.26, "alignment": "straddling (type I), with the lower conduction edge in IrF₃ and the higher valence edge in IrF₃"}, "standard_errors": {"valence_offset_eV": 0.21, "conduction_offset_eV": 0.21, "interface_dipole_eV": 0.21}, "definitions": {"valence_offset_eV": "The film's valence edge less the substrate's.", "conduction_offset_eV": "The film's conduction edge less the substrate's.", "work_of_separation_J_per_m2": "The energy to part the interface into two relaxed slabs, with the film still strained.", "shortest_distance_across_A": "The shortest distance between an atom of the substrate and one of the film.", "interface_dipole_eV": "How far joining raises the film's levels against the substrate's, from where a common vacuum level puts them.", "standard_errors": "Rough allowances for tied endings, a field in a slab, charge in r²SCAN's bands or a semimetal's gap on the k-mesh. They aren't statistical, and leave out the method's own error."}, "search": ["the learned potential PET-MAD, with D3's dispersion, relaxed 64 placings of 3 pairs of endings, and has a work of separation of 1.84 J/m² for this one, against its own bare slabs", "GeO₂ ends, before relaxing and in one cell of its face, in O, GeO at 0.9 Å, GeO₂ at 1.3 Å, GeO at 1.8 Å", "IrF₃ ends, before relaxing and in one cell of its face, in F₂, Ir₂F₂ at 0.9 Å, F₂ at 1.7 Å, F₂ at 2.7 Å"], "other_endings": ["with IrF₃ ending in F₂, Ir₂F₂ at 1.8 Å, F₂ at 2.7 Å, the search's own cells rank 0.11 J/m² behind in the same DFT, and that pair was taken no further", "with IrF₃ ending in F, F at 0.9 Å, Ir₂F₂ at 1.8 Å, F₂ at 2.7 Å (the cut goes through a plane of F₂, and leaves it partly filled, with F), the search's own cells rank 0.25 J/m² behind in the same DFT, and that pair was taken no further"], "bonding": "shortest distance across 1.88 Å (Ir–O, the film's atom first); contacts within 1.17 times their covalent radii and 0.7 Å of both atoms' shortest: Ir–O 4.3 per nm² at 1.88–2.10 Å, F–Ge 2.9 per nm² at 1.98–1.99 Å, Ir–Ge 1.4 per nm² at 2.37 Å", "structure": {"cell_A": [[4.927, 0.0, 0.0], [0.0, 14.162, 0.0], [0.0, 0.0, 51.84]], "symbols": "O O Ge O Ge O Ge O O O O Ge O Ge O Ge O O O O Ge O Ge O Ge O O O O Ge O Ge O Ge O O O O Ge O Ge O Ge O O O O Ge O Ge O Ge O O O O Ge O Ge O Ge O O O O Ge O Ge O Ge O O O O Ge O Ge O Ge O O O O Ge O Ge O Ge O O O O Ge O Ge O Ge O O O O Ge O Ge O Ge O O F F Ir Ir F F F F F F Ir Ir F F F F F F Ir Ir F F F F F F Ir Ir F F F F F F Ir Ir F F F F F F Ir Ir F F F F F F Ir Ir F F F F F F Ir Ir F F F F F F Ir Ir F F F F F F Ir Ir F F F F F F Ir Ir F F F F F F Ir Ir F F F F F F Ir Ir F F F F F F Ir Ir F F F F", "substrate_atoms": 108, "positions_from_the_learned_potential_A": [[1.52, 1.93, 6.69], [4.48, 4.03, 7.4], [3.96, 14.14, 8.79], [2.32, 5.78, 7.99], [0.6, 2.66, 7.84], [4.75, 6.81, 8.53], [3.93, 5.26, 8.44], [4.39, 1.62, 8.85], [1.4, 3.35, 9.33], [3.9, 4.8, 10.15], [1.8, 6.72, 10.74], [1.16, 2.75, 10.92], [2.0, 1.22, 11.22], [2.81, 5.28, 11.38], [4.5, 2.46, 11.61], [3.62, 1.0, 11.81], [1.73, 4.05, 11.95], [3.76, 5.78, 12.74], [3.76, 0.46, 13.45], [1.73, 2.19, 14.24], [3.56, 5.3, 14.41], [4.37, 3.77, 14.7], [2.73, 0.87, 14.8], [1.91, 5.05, 14.89], [1.1, 3.52, 15.18], [4.19, 6.62, 15.36], [3.76, 1.27, 16.14], [1.3, 3.04, 16.85], [4.19, 4.77, 17.64], [3.56, 0.79, 17.82], [1.91, 6.34, 18.11], [0.26, 3.44, 18.2], [1.91, 0.54, 18.3], [3.56, 6.09, 18.59], [4.19, 2.12, 18.76], [1.3, 3.85, 19.55], [3.76, 5.61, 20.26], [4.11, 0.26, 21.0], [1.1, 3.37, 21.23], [1.9, 1.85, 21.51], [2.84, 5.98, 21.72], [4.37, 3.1, 21.69], [3.54, 1.59, 22.01], [1.81, 4.64, 22.19], [3.78, 6.43, 23.13], [3.73, 1.06, 23.64], [2.03, 2.7, 24.93], [3.68, 5.77, 24.78], [4.64, 4.32, 24.69], [2.87, 1.19, 25.17], [2.01, 5.52, 25.16], [1.16, 4.02, 25.67], [1.91, 13.94, 25.47], [4.32, 0.93, 26.13], [3.99, 9.01, 6.69], [2.02, 11.11, 7.4], [1.49, 7.06, 8.79], [4.78, 12.87, 7.99], [3.07, 9.74, 7.84], [2.28, 13.89, 8.53], [1.46, 12.34, 8.44], [1.93, 8.7, 8.85], [3.87, 10.43, 9.33], [1.43, 11.88, 10.15], [4.27, 13.8, 10.74], [3.62, 9.83, 10.92], [4.47, 8.3, 11.22], [0.34, 12.36, 11.38], [2.04, 9.54, 11.61], [1.15, 8.08, 11.81], [4.19, 11.13, 11.95], [1.3, 12.86, 12.74], [1.3, 7.54, 13.45], [4.19, 9.28, 14.24], [1.1, 12.38, 14.41], [1.91, 10.85, 14.7], [0.26, 7.95, 14.8], [4.37, 12.13, 14.89], [3.56, 10.6, 15.18], [1.73, 13.71, 15.36], [1.3, 8.36, 16.14], [3.76, 10.12, 16.85], [1.73, 11.85, 17.64], [1.1, 7.87, 17.82], [4.37, 13.42, 18.11], [2.73, 10.52, 18.2], [4.37, 7.62, 18.3], [1.1, 13.17, 18.59], [1.73, 9.2, 18.76], [3.76, 10.93, 19.55], [1.3, 12.69, 20.26], [1.81, 7.3, 21.22], [3.64, 10.36, 21.21], [4.5, 8.86, 21.44], [0.21, 13.12, 21.54], [1.99, 10.13, 21.7], [1.17, 8.64, 22.11], [4.27, 11.71, 22.12], [1.29, 13.6, 22.8], [1.31, 8.25, 23.83], [3.88, 9.55, 24.1], [1.17, 12.86, 24.37], [1.98, 11.32, 24.4], [0.2, 8.73, 25.08], [4.41, 12.62, 24.73], [3.62, 11.09, 24.95], [4.26, 7.26, 25.81], [0.13, 10.34, 26.05], [1.24, 1.1, 45.15], [3.69, 11.72, 45.14], [0.01, 12.5, 43.93], [0.01, 1.88, 43.93], [0.96, 3.66, 44.02], [3.99, 0.12, 44.02], [3.32, 2.74, 42.99], [1.63, 13.37, 42.99], [4.17, 12.27, 42.1], [0.79, 1.64, 42.11], [2.46, 2.36, 41.23], [2.48, 12.98, 41.23], [3.39, 0.59, 41.24], [1.55, 11.21, 41.24], [0.83, 13.71, 40.34], [4.12, 3.09, 40.34], [1.67, 1.97, 39.41], [3.27, 12.6, 39.41], [0.01, 13.32, 38.55], [0.01, 2.7, 38.55], [0.93, 11.55, 38.55], [4.02, 0.93, 38.54], [3.28, 3.44, 37.69], [1.66, 14.06, 37.69], [4.13, 12.91, 36.76], [0.81, 2.29, 36.75], [2.47, 3.02, 35.9], [2.47, 13.64, 35.9], [3.39, 1.25, 35.9], [1.56, 11.87, 35.89], [0.81, 0.21, 35.04], [4.13, 3.75, 35.03], [1.67, 2.6, 34.1], [3.27, 13.22, 34.1], [0.01, 13.95, 33.25], [0.01, 3.33, 33.24], [0.93, 12.18, 33.25], [4.02, 1.56, 33.24], [3.28, 11.14, 32.38], [1.66, 0.52, 32.38], [4.12, 13.56, 31.46], [0.84, 2.93, 31.46], [2.52, 3.69, 30.6], [2.45, 0.13, 30.57], [3.38, 1.89, 30.62], [1.5, 12.54, 30.55], [0.75, 0.74, 29.76], [4.03, 11.57, 29.71], [1.87, 3.36, 28.77], [3.22, 13.94, 28.73], [4.89, 0.6, 27.89], [0.26, 4.13, 27.87], [0.6, 12.84, 27.67], [4.22, 2.42, 28.16], [3.07, 11.46, 26.82], [1.63, 1.4, 27.32], [1.24, 8.18, 45.15], [3.69, 4.64, 45.14], [0.01, 5.42, 43.93], [0.01, 8.96, 43.93], [0.96, 10.75, 44.02], [3.99, 7.21, 44.02], [3.32, 9.82, 42.99], [1.63, 6.28, 42.99], [4.17, 5.19, 42.1], [0.79, 8.72, 42.11], [2.46, 9.44, 41.23], [2.48, 5.9, 41.23], [3.39, 7.67, 41.24], [1.55, 4.13, 41.24], [0.83, 6.63, 40.34], [4.12, 10.17, 40.34], [1.67, 9.05, 39.41], [3.27, 5.51, 39.41], [0.01, 6.24, 38.55], [0.01, 9.79, 38.55], [0.93, 4.47, 38.55], [4.02, 8.01, 38.54], [3.28, 10.52, 37.69], [1.66, 6.98, 37.69], [4.13, 5.83, 36.76], [0.81, 9.37, 36.75], [2.47, 10.1, 35.9], [2.47, 6.56, 35.9], [3.39, 8.33, 35.9], [1.56, 4.79, 35.89], [0.81, 7.29, 35.04], [4.13, 10.83, 35.03], [1.67, 9.68, 34.1], [3.27, 6.14, 34.1], [0.01, 6.87, 33.25], [0.01, 10.41, 33.24], [0.93, 5.1, 33.25], [4.02, 8.64, 33.24], [3.28, 4.06, 32.38], [1.66, 7.6, 32.38], [4.12, 6.51, 31.45], [0.78, 9.99, 31.45], [2.41, 10.78, 30.58], [2.48, 7.23, 30.55], [3.35, 9.02, 30.59], [1.6, 5.45, 30.55], [0.82, 7.92, 29.61], [4.16, 4.42, 29.8], [1.51, 10.43, 28.8], [3.34, 6.8, 28.79], [4.93, 7.53, 27.77], [4.7, 10.99, 27.88], [1.12, 5.9, 27.78], [3.85, 9.2, 27.98], [3.6, 4.87, 27.05], [1.45, 8.26, 26.58]], "relaxed_positions_A": [[1.52, 1.93, 6.69], [4.48, 4.03, 7.4], [3.96, 14.14, 8.79], [2.32, 5.78, 7.99], [0.6, 2.66, 7.84], [4.75, 6.81, 8.53], [3.93, 5.26, 8.44], [4.39, 1.62, 8.85], [1.4, 3.35, 9.33], [3.9, 4.8, 10.15], [1.8, 6.72, 10.74], [1.16, 2.75, 10.92], [2.0, 1.22, 11.22], [2.81, 5.28, 11.38], [4.5, 2.46, 11.61], [3.62, 1.0, 11.81], [1.73, 4.05, 11.95], [3.76, 5.78, 12.74], [3.76, 0.46, 13.45], [1.73, 2.19, 14.24], [3.56, 5.3, 14.41], [4.37, 3.77, 14.7], [2.73, 0.87, 14.8], [1.91, 5.05, 14.89], [1.1, 3.52, 15.18], [4.19, 6.62, 15.36], [3.76, 1.27, 16.14], [1.3, 3.04, 16.85], [4.19, 4.77, 17.64], [3.56, 0.79, 17.82], [1.91, 6.34, 18.11], [0.26, 3.44, 18.2], [1.91, 0.54, 18.3], [3.56, 6.09, 18.59], [4.19, 2.12, 18.76], [1.3, 3.85, 19.55], [3.76, 5.61, 20.26], [4.12, 0.26, 20.99], [1.1, 3.37, 21.23], [1.89, 1.84, 21.49], [2.83, 5.99, 21.71], [4.37, 3.1, 21.68], [3.54, 1.58, 21.99], [1.81, 4.64, 22.19], [3.78, 6.44, 23.11], [3.73, 1.03, 23.62], [2.02, 2.68, 24.89], [3.68, 5.76, 24.75], [4.65, 4.32, 24.64], [2.86, 1.18, 25.15], [2.02, 5.51, 25.13], [1.17, 4.02, 25.64], [1.91, 13.92, 25.48], [4.32, 0.92, 26.11], [3.99, 9.01, 6.69], [2.02, 11.11, 7.4], [1.49, 7.06, 8.79], [4.78, 12.87, 7.99], [3.07, 9.74, 7.84], [2.28, 13.89, 8.53], [1.46, 12.34, 8.44], [1.93, 8.7, 8.85], [3.87, 10.43, 9.33], [1.43, 11.88, 10.15], [4.27, 13.8, 10.74], [3.62, 9.83, 10.92], [4.47, 8.3, 11.22], [0.34, 12.36, 11.38], [2.04, 9.54, 11.61], [1.15, 8.08, 11.81], [4.19, 11.13, 11.95], [1.3, 12.86, 12.74], [1.3, 7.54, 13.45], [4.19, 9.28, 14.24], [1.1, 12.38, 14.41], [1.91, 10.85, 14.7], [0.26, 7.95, 14.8], [4.37, 12.13, 14.89], [3.56, 10.6, 15.18], [1.73, 13.71, 15.36], [1.3, 8.36, 16.14], [3.76, 10.12, 16.85], [1.73, 11.85, 17.64], [1.1, 7.87, 17.82], [4.37, 13.42, 18.11], [2.73, 10.52, 18.2], [4.37, 7.62, 18.3], [1.1, 13.17, 18.59], [1.73, 9.2, 18.76], [3.76, 10.93, 19.55], [1.3, 12.69, 20.26], [1.8, 7.3, 21.19], [3.63, 10.36, 21.21], [4.49, 8.86, 21.41], [0.21, 13.12, 21.54], [1.98, 10.13, 21.68], [1.16, 8.64, 22.1], [4.26, 11.71, 22.12], [1.29, 13.59, 22.81], [1.32, 8.24, 23.81], [3.89, 9.56, 24.08], [1.17, 12.84, 24.38], [1.98, 11.3, 24.4], [0.21, 8.72, 25.06], [4.41, 12.61, 24.76], [3.62, 11.07, 24.96], [4.26, 7.25, 25.78], [0.1, 10.32, 26.04], [1.24, 1.15, 45.11], [3.69, 11.77, 45.1], [0.0, 12.56, 43.89], [0.01, 1.94, 43.89], [0.95, 3.72, 43.99], [3.99, 0.18, 43.99], [3.32, 2.8, 42.95], [1.63, 13.42, 42.96], [4.16, 12.33, 42.07], [0.78, 1.69, 42.07], [2.46, 2.42, 41.19], [2.48, 13.04, 41.19], [3.39, 0.65, 41.2], [1.55, 11.27, 41.2], [0.82, 13.77, 40.31], [4.11, 3.15, 40.31], [1.66, 2.03, 39.37], [3.27, 12.65, 39.37], [0.01, 13.38, 38.51], [0.0, 2.76, 38.51], [0.92, 11.61, 38.51], [4.02, 0.99, 38.51], [3.27, 3.49, 37.65], [1.66, 14.12, 37.65], [4.13, 12.97, 36.72], [0.81, 2.34, 36.72], [2.47, 3.07, 35.86], [2.47, 13.7, 35.86], [3.39, 1.3, 35.86], [1.55, 11.92, 35.86], [0.81, 0.26, 35.0], [4.13, 3.81, 35.0], [1.66, 2.66, 34.07], [3.27, 13.28, 34.07], [0.01, 14.01, 33.21], [0.0, 3.39, 33.21], [0.92, 12.24, 33.21], [4.02, 1.62, 33.21], [3.27, 11.2, 32.35], [1.66, 0.58, 32.35], [4.11, 13.6, 31.43], [0.85, 2.96, 31.43], [2.53, 3.71, 30.57], [2.45, 0.15, 30.55], [3.4, 1.91, 30.6], [1.5, 12.57, 30.53], [0.73, 0.72, 29.74], [4.05, 11.57, 29.72], [1.9, 3.37, 28.75], [3.22, 13.91, 28.72], [4.89, 0.59, 27.87], [0.29, 4.12, 27.84], [0.58, 12.84, 27.69], [4.28, 2.41, 28.18], [3.05, 11.44, 26.82], [1.63, 1.38, 27.32], [1.24, 8.24, 45.11], [3.69, 4.69, 45.1], [0.0, 5.48, 43.89], [0.01, 9.02, 43.89], [0.95, 10.8, 43.99], [3.99, 7.26, 43.99], [3.32, 9.88, 42.95], [1.63, 6.34, 42.96], [4.16, 5.25, 42.07], [0.78, 8.78, 42.07], [2.46, 9.5, 41.19], [2.48, 5.96, 41.19], [3.39, 7.73, 41.2], [1.55, 4.19, 41.2], [0.82, 6.69, 40.31], [4.11, 10.23, 40.31], [1.66, 9.11, 39.37], [3.27, 5.57, 39.37], [0.01, 6.3, 38.51], [0.0, 9.84, 38.51], [0.92, 4.53, 38.51], [4.02, 8.07, 38.51], [3.27, 10.57, 37.65], [1.66, 7.03, 37.65], [4.13, 5.88, 36.72], [0.81, 9.43, 36.72], [2.47, 10.15, 35.86], [2.47, 6.61, 35.86], [3.39, 8.38, 35.86], [1.55, 4.84, 35.86], [0.81, 7.35, 35.0], [4.13, 10.89, 35.0], [1.66, 9.74, 34.07], [3.27, 6.2, 34.07], [0.01, 6.93, 33.21], [0.0, 10.47, 33.21], [0.92, 5.16, 33.21], [4.02, 8.7, 33.21], [3.27, 4.12, 32.35], [1.66, 7.66, 32.35], [4.12, 6.55, 31.42], [0.77, 10.03, 31.42], [2.41, 10.8, 30.56], [2.47, 7.26, 30.53], [3.35, 9.05, 30.58], [1.6, 5.47, 30.51], [0.79, 7.92, 29.59], [4.18, 4.44, 29.8], [1.49, 10.42, 28.79], [3.33, 6.8, 28.77], [4.92, 7.53, 27.75], [4.68, 10.98, 27.87], [1.11, 5.9, 27.73], [3.83, 9.2, 27.98], [3.61, 4.85, 27.05], [1.44, 8.25, 26.54]], "largest_force_eV_per_A": 0.035}, "notes_on_the_results": {"warnings": ["The slab of GeO₂ carries a field, by which its levels are put 1.41 eV higher at the interface than in its middle. The values are less sure for that.", "Alone, the slab of GeO₂ has states deep in its gap, as a face that isn't fully reconstructed does. Its bare levels, the dipole and the work may therefore be far from a real surface's, and so may the line-up where the crystals hardly bond.", "The slab of IrF₃ carries a field, by which its levels are put 0.17 eV higher at the interface than in its middle. The values are less sure for that.", "Alone, the slab of IrF₃ has states deep in its gap, as a face that isn't fully reconstructed does. Its bare levels, the dipole and the work may therefore be far from a real surface's, and so may the line-up where the crystals hardly bond.", "The joined cell has next to no gap in r²SCAN, so the offsets depend on how the states there are filled.", "The joined cell has rearranged, moving an atom of O in GeO₂ by 1.8 Å, and another search could end elsewhere.", "Alone, the slab of GeO₂ has rearranged, moving an atom of O by 2.0 Å. Its bare levels are that slab's, and the work is measured against it.", "The method joins the film to the table's slab again only where under 0.5 J/m² of work is left, so this joined cell is the search's own, and may not be the lowest. A lower one would have a higher work, and could have another line-up and dipole.", "The comparison with measurements had each search's own bare slabs and joined cell, so it doesn't test a work that is found this way."]}, "run_times": ["structure search with the learned potential PET-MAD and D3 (220 atoms): 1,328 s on 16 vCPUs (AMD EPYC).", "r²SCAN+rVV10 potentials and edges of a bulk crystal in our DFT code, 2 runs (8 to 9 atoms): 4 to 5 s each on 16 vCPUs (AMD EPYC).", "HSE06 band edges of a bulk crystal in our DFT code, 2 runs (8 to 9 atoms): 9 s each on 16 vCPUs (AMD EPYC).", "r²SCAN+rVV10 relaxation of a slab in our DFT code, 8 runs (108 to 220 atoms): 147 to 3,624 s each on 16 vCPUs (AMD EPYC, Intel Xeon).", "r²SCAN+rVV10 single point of a slab in our DFT code, 7 runs (108 to 220 atoms): 45 to 577 s each on 16 vCPUs (AMD EPYC, Intel Xeon).", "r²SCAN+rVV10 single point of the table's slab in our DFT code (108 atoms): 56 s on 16 vCPUs (AMD EPYC).", "HSE06 band edges of GeO₂, at listed points and over the zone, in our DFT code (9 atoms): 12 s on 16 vCPUs (Intel Xeon).", "HSE06 band edges of IrF₃, at listed points and over the zone, in our DFT code (8 atoms): 14 s on 16 vCPUs (Intel Xeon)."]}